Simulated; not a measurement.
{"formula": "Fr2RuF6", "space_group": "P-3m1", "property": "Bader charges", "method": {"name": "r²SCAN, with Bader's analysis of the density", "program": "our DFT code", "known_error": "In our tests on over 100 crystals, our DFT code's and VASP's mean charges of an element differed by 0.01 e in the median, and by about 0.3 e at most, in perchlorates, where our DFT code's match a calculation with all the electrons."}, "notes": ["A Bader charge is not an oxidation state: in a salt it's usually smaller, and in an alloy it also counts how the atoms share the space.", "Our own script averages the atoms' charges, and gives any maximum of the density on a bond between two like atoms of a non-metal or metalloid to those atoms.", "The values leave out spin–orbit coupling.", "The remaining notes are on the crystal's structure and ground state.", "Rough estimates, from structures that learned potentials relaxed, put some other structures of this formula higher, and DFT didn't calculate them.", "Nearly all the compounds of Fr from which the hull is built are copies of like elements' compounds, so a missing competing phase is likelier than usual.", "The magnetic orders were compared without spin–orbit coupling, which is strong on Ru, and can change which is lowest.", "r²SCAN can choose the wrong magnetic order, or give one to a crystal that really has none."], "caution": "The crystal's structure or ground state is in some doubt; see the notes after the results.", "values": {"mean_charges_e": {"Fr": 0.96, "Ru": 2.19, "F": -0.68}, "mean_basin_volumes_Å3": {"Fr": 37.4, "Ru": 10.4, "F": 15.5}}, "structure": {"cell": {"a": 6.352, "c": 5.099}, "sites": [["Fr", "2d", "1/3", "2/3", 0.2948], ["Ru", "1a", 0, 0, 0], ["F", "6i", 0.1453, 0.8547, 0.7872]], "relaxed_in": "r²SCAN", "starting_structure": "a guess, made by putting other elements into another crystal's structure, with its cell estimated from like compounds, by learned potentials and a fit to DFT's volumes"}, "ground_state": {"method": "r²SCAN", "program": "our DFT code", "energy_above_hull_meV_per_atom": 0, "magnetic_order": "antiferromagnetic", "kind_of_order_is_decided_in_this_method": false}, "notes_on_the_results": {"notes": ["The remaining notes are on the crystal's structure and ground state.", "The magnetic order is undecided, since the lowest states are too close to rank with confidence.", "A distortion to a lower symmetry strains the crystal by up to 0.9% and shifts atoms by up to 0.05 Å, which is averaged out in the structure that is given.", "Without a U, the gap in r²SCAN of a compound with moments on an open d shell can be several times too narrow."]}, "run_times": {"this_property": ["Our DFT code, r²SCAN single point with Bader charges (18 atoms, 120 k-points, spin-polarised): 33 s on 16 vCPUs (Intel Xeon)."]}}